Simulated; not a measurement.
{"formula": "Zr2At3Cl3", "space_group": "Amm2", "property": "orbital make-up of the electronic states", "method": {"name": "r²SCAN+rVV10, with Löwdin's projections of the states", "program": "our DFT code", "known_error": "In our tests on 61 crystals, our DFT code and VASP agreed within 0.05 eV on a centre and 1 point on a share nine times in ten, but another choice of orbitals often changes a share by 10 to 60% of itself, and typically moves a centre by 0.1 eV, or by 0.3 for an early metal's d and 0.7 for a metal's p."}, "notes": ["Our DFT code projects the states on free atoms' orbitals, made orthogonal by Löwdin's method, and our own script averages over energy, so counts and shares are approximate.", "A shell's centre is the mean energy of the middle 80% of its filled states, over all its element's atoms, and its marks are the means around their 10% and 90% points. Its count includes its share of the bonds, so a formally empty shell has one too.", "Energies are from the valence-band top, and states are counted down to −17 eV. A shell may have gaps between its marks, so its centre is a mean and needn't be a level. Weight in a distant band can pull a mark far out, and the centre too.", "The shares of the highest filled and the lowest empty state are means over any states that are degenerate with them. Those within 0.3 eV can differ, since a flatter band nearby can outweigh that state.", "The rest of the states lies in shells that aren't named, such as most elements' outer s, or in no orbital, as between the atoms. Most metals' empty p shells aren't projected on, so their neighbours' counts and shares take in part of that weight.", "These states are calculated without spin–orbit coupling, which would split At 6p.", "The remaining notes are on the crystal's structure and ground state.", "Nearly all the compounds of At from which the hull is built are copies of like elements' compounds, so a missing competing phase is likelier than usual.", "Spin–orbit coupling, left out unless a result names it, is strong in At. In our r²SCAN tests it raised four astatides' formation energies by 0.2 eV per At atom, lowered KAtF₄'s by as much, and narrowed the astatides' gaps by up to 0.9 eV."], "caution": "The crystal's structure or ground state is in some doubt; see the notes after the results.", "structure": {"cell": {"a": 6.298, "b": 12.189, "c": 7.346}, "sites": [["Zr", "4c", 0.2374, 0, 0], ["At", "2a", 0, 0, 0.3483], ["At", "4e", 0.5, 0.1845, 0.1484], ["Cl", "2b", 0.5, 0, 0.7264], ["Cl", "4d", 0, 0.1399, 0.8395]], "relaxed_in": "r²SCAN+rVV10", "starting_structure": "a guess, made by putting other elements into another crystal's structure, with its cell estimated from like compounds, by learned potentials and a fit to DFT's volumes"}, "values": {"filled_shells": {"Zr 4d": {"electrons_per_atom": 2.7, "centre_eV": -3.74, "lower_mark_eV": -6.5, "upper_mark_eV": -0.6}, "At 6p": {"electrons_per_atom": 5.1, "centre_eV": -3.57, "lower_mark_eV": -5.0, "upper_mark_eV": -2.3}, "Cl 3p": {"electrons_per_atom": 5.4, "centre_eV": -5.44, "lower_mark_eV": -6.3, "upper_mark_eV": -3.8}}, "shares_within_0.3_eV_of_the_valence_band_top_percent": {"Zr 4d": 80, "At 6p": 11, "Cl 3p": 6, "the rest": 3}, "shares_within_0.3_eV_of_the_conduction_band_bottom_percent": {"Zr 4d": 79, "At 6p": 11, "Cl 3p": 7, "the rest": 4}, "shares_of_the_highest_filled_state_percent": {"Zr 4d": 80, "At 6p": 11, "Cl 3p": 7, "the rest": 3}, "shares_of_the_lowest_empty_state_percent": {"Zr 4d": 74, "At 6p": 11, "Cl 3p": 9, "the rest": 7}}, "ground_state": {"method": "r²SCAN+rVV10", "program": "our DFT code", "energy_above_hull_meV_per_atom": 29, "magnetic_order": "none"}, "notes_on_the_results": {"notes": ["The remaining notes are on the crystal's structure and ground state.", "In r²SCAN+rVV10, a gap as narrow as this crystal's is often half the real one, or less."]}, "run_times": {"this_property": ["Our DFT code, r²SCAN+rVV10 single point with density of states (8 atoms, 5×5×5 k-mesh, 9×9×9 k-mesh for the density of states): 35 s on 16 vCPUs (Intel Xeon)."]}}